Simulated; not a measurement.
{"material": "Im-3m Mo(110) on I222 Ag₂BaSnSe₄(100)", "family": "metals on semiconductors and insulators", "design": {"substrate": "Ag2BaSnSe4", "film": "Mo", "fit": 1}, "method": "One abrupt interface between two stoichiometric slabs in vacuum, at 0 K, with the film strained to the substrate. Indices are on the axes of each space group's standard setting. Each crystal was relaxed beforehand in r²SCAN+rVV10 in VASP. The learned potential PET-MAD ranked its faces and endings, and with D3 chose the arrangement, and but for magnetic metals and some other magnets set the film's thinning and inner displacements and each slab's far face, which DFT holds as they are. r²SCAN+rVV10 in our DFT code (PAW, 480 eV, dipole correction) relaxed up to 6 Å on each side of the interface, and the same atoms of each slab alone, for up to three pairs of endings. The values are those of the pair with the highest work of separation less the cost of its two cuts, which is the potential's less what the bare slabs gain in DFT. Band edges are those of the unstrained bulk crystals in HSE06, plus any spin–orbit shift from r²SCAN in VASP, lined up by the atoms' potentials in each slab's middle, and followed to the interface along any field there.", "check_against_measurements": {"summary": "The barriers were compared with published measurements on 249 pairs, whatever face was measured and with a pair's two barriers related by its measured gap, and were 0.45 eV off for electrons and 0.53 for holes (root mean square), with the largest misses on wide gaps. Their differences between two substrates under one metal beat predicting none, though for electrons only narrowly without the gaps of over 5 eV, but those between two metals on one substrate didn't: they were 0.44 eV off against 0.38, though 70% of those measured at 0.2 eV or more had the right sign. The works were compared with those of 62 pairs, mostly from liquid drops on ceramics or glass and then raised by 28% (the median by which the solid metals' calculated surface energies exceed their liquids' measured surface tensions), and were 0.76 J/m² too high on average, most of all on nitrides, SiC and diamond, and their differences were worse than predicting none (1.04 against 0.54 J/m²). The dipole is unchecked. Where two metals' barriers were calculated to differ by 0.65 eV or more, the measured difference was typically a third of that, so a ranking of metals is the calculation's, and may not hold in real contacts. The 25 electron barriers that were calculated at 0.6 eV or less, with 1.5 eV or more for holes, were 0.5 eV too low on average. About a fifth of the library was added after this comparison: most of its magnets, ordered alloys and semimetals, every crystal of over 24 atoms, and those with Pr, Nd or a noble gas. Eleven electron barriers with those metals, seven of them Cr's, were then 0.77 eV off, or 0.43 without Cr on BN, which was 2.2 eV too low. Three more were stopped unfinished.", "properties": {"electron barrier": {"bar": "missed, with an error in a change of substrate of 0.63 eV, against a bar of 0.40 and 1.31 for predicting no change", "least_change_taken_as_resolved": "0.65 eV"}, "hole barrier": {"bar": "missed, with an error in a change of substrate of 0.80 eV, against a bar of 0.40 and 1.71 for predicting no change", "least_change_taken_as_resolved": "0.8 eV"}}, "failed": {"a barrier's change between two metals on one substrate": "an error of 0.44 eV, against a bar of 0.40 and 0.38 for predicting no change", "work of separation": "an error in a change of 1.04 J/m², against a bar of 0.45 and 0.54 for predicting no change"}}, "warnings": ["Nothing tests how far the two crystals would react in time, or whether this interface could be grown. Other faces, endings or oxygen contents can give very different values."], "caution": "Some of these results are doubtful; see the notes after them.", "substrate": {"formula": "Ag2BaSnSe4", "space_group": "I222", "lattice_lengths_A": [7.139, 7.479, 8.349], "face": "(100)", "cells_in_the_ending": 1, "outer_planes_before_relaxing": "Se₂, Ag₂BaSn at 1.5 Å, Se₂ at 2.9 Å", "on_the_relaxed_bare_face": "each element's outermost atom lies at a depth of 0.0 Å for Se, 1.3 Å for Sn, 1.7 Å for Ag and 1.7 Å for Ba", "hse06_gap_eV": 0.87, "r2scan_rvv10_gap_without_spin_orbit_coupling_eV": 0.39, "spin_orbit_coupling_included": true, "bare_ionisation_energy_eV": 4.91, "bare_electron_affinity_eV": 4.04}, "film": {"formula": "Mo", "space_group": "Im-3m", "lattice_lengths_A": [3.149, 3.149, 3.149], "face": "(110)", "cells_in_the_ending": 1, "outer_planes_before_relaxing": "Mo, Mo at 2.2 Å", "note": "The lattice lengths are the unstrained crystal's, and the bare levels the strained film's.", "bare_work_function_eV": 4.67}, "fit": "9 cells of Mo(110) on 1 of Ag₂BaSnSe₄(100), with [1-12] along [010], in 62.4 Å² and 110 atoms; the film is strained by +2.1% and −3.0% in the plane and +0.2% along its normal", "values": {"electron_barrier_eV": 0.98, "hole_barrier_eV": -0.1, "work_of_separation_J_per_m2": 2.19, "shortest_distance_across_A": 2.55, "interface_dipole_eV": -0.34}, "standard_errors": {"electron_barrier_eV": 0.2, "hole_barrier_eV": 0.2, "interface_dipole_eV": 0.2}, "definitions": {"electron_barrier_eV": "The substrate's conduction edge less the Fermi level.", "hole_barrier_eV": "The Fermi level less the substrate's valence edge.", "work_of_separation_J_per_m2": "The energy to part the interface into two relaxed slabs, with the film still strained.", "shortest_distance_across_A": "The shortest distance between an atom of the substrate and one of the film.", "interface_dipole_eV": "How far joining raises the film's levels against the substrate's, from where a common vacuum level puts them.", "standard_errors": "Rough allowances for tied endings, a field in a slab, charge in r²SCAN's bands or a semimetal's gap on the k-mesh. They aren't statistical, and leave out the method's own error."}, "search": ["the learned potential PET-MAD, with D3's dispersion, relaxed 32 placings, and has a work of separation of 2.27 J/m² for this one", "Ag₂BaSnSe₄ ends, before relaxing and in one cell of its face, in Se₂, Ag₂BaSn at 1.5 Å, Se₂ at 2.9 Å"], "other_endings": [], "bonding": "shortest distance across 2.55 Å (Mo–Se, the film's atom first); contacts within 1.17 times their covalent radii and 0.7 Å of both atoms' shortest: Mo–Se 9.6 per nm² at 2.55–2.63 Å, Mo–Ag 9.6 per nm² at 2.79–3.08 Å, Mo–Sn 4.8 per nm² at 2.87–3.17 Å", "structure": {"cell_A": [[7.479, 0.0, 0.0], [0.0, 8.349, 0.0], [0.0, 0.0, 50.4]], "symbols": "Se Se Ag Ag Ba Sn Se Se Se Se Ag Ag Ba Sn Se Se Se Se Ag Ag Ba Sn Se Se Se Se Ag Ag Ba Sn Se Se Se Se Ag Ag Ba Sn Se Se Se Se Ag Ag Ba Sn Se Se Se Se Ag Ag Ba Sn Se Se Mo Mo Mo Mo Mo Mo Mo Mo Mo Mo Mo Mo Mo Mo Mo Mo Mo Mo Mo Mo Mo Mo Mo Mo Mo Mo Mo Mo Mo Mo Mo Mo Mo Mo Mo Mo Mo Mo Mo Mo Mo Mo Mo Mo Mo Mo Mo Mo Mo Mo Mo Mo Mo Mo", "substrate_atoms": 56, "positions_from_the_learned_potential_A": [[5.2, 1.6, 6.78], [2.29, 6.76, 6.77], [7.22, 1.43, 8.42], [0.27, 6.92, 8.42], [3.73, 4.18, 8.45], [3.74, 0.0, 8.05], [2.15, 1.39, 9.57], [5.33, 6.96, 9.57], [1.54, 5.63, 10.47], [5.93, 2.73, 10.46], [3.79, 6.74, 11.78], [3.68, 1.62, 11.78], [7.48, 0.0, 11.94], [7.48, 4.18, 11.83], [6.0, 5.63, 13.31], [1.48, 2.72, 13.31], [5.22, 1.45, 13.95], [2.26, 6.9, 13.95], [0.0, 2.68, 15.41], [0.0, 5.67, 15.41], [3.74, 4.17, 15.41], [3.74, 0.0, 15.41], [2.26, 1.45, 16.88], [5.22, 6.9, 16.88], [1.48, 5.63, 17.52], [6.0, 2.72, 17.52], [3.74, 6.86, 18.98], [3.74, 1.49, 18.98], [0.0, 0.0, 18.98], [0.0, 4.17, 18.98], [6.0, 5.63, 20.45], [1.48, 2.72, 20.45], [5.22, 1.45, 21.09], [2.26, 6.9, 21.09], [0.0, 2.68, 22.55], [0.0, 5.67, 22.55], [3.74, 4.17, 22.55], [3.74, 0.0, 22.55], [2.26, 1.45, 24.02], [5.22, 6.9, 24.02], [1.48, 5.63, 24.66], [6.0, 2.72, 24.66], [4.0, 6.89, 26.34], [3.76, 1.74, 26.1], [0.03, 8.33, 26.1], [0.03, 4.15, 26.12], [6.23, 5.67, 27.66], [1.49, 2.59, 27.44], [5.06, 1.24, 28.28], [2.3, 7.15, 28.33], [6.07, 2.0, 30.47], [0.87, 6.2, 30.26], [3.74, 4.25, 29.09], [3.22, 0.52, 30.14], [1.01, 3.22, 30.66], [5.48, 6.68, 30.71], [3.29, 6.37, 43.63], [2.04, 7.29, 41.51], [3.29, 6.37, 39.28], [2.05, 7.29, 37.07], [3.3, 6.38, 34.81], [2.08, 7.31, 32.67], [3.29, 3.59, 43.63], [2.04, 4.51, 41.51], [3.29, 3.58, 39.28], [2.04, 4.51, 37.05], [3.27, 3.56, 34.81], [2.04, 4.57, 32.61], [5.78, 4.51, 43.63], [4.54, 5.44, 41.51], [5.78, 4.51, 39.28], [4.54, 5.43, 37.06], [5.78, 4.53, 34.85], [4.51, 5.39, 32.67], [0.8, 5.44, 43.63], [7.03, 6.37, 41.51], [0.8, 5.44, 39.28], [7.03, 6.38, 37.07], [0.81, 5.43, 34.84], [7.04, 6.36, 32.69], [3.29, 0.8, 43.63], [2.04, 1.73, 41.51], [3.29, 0.8, 39.28], [2.05, 1.72, 37.05], [3.29, 0.81, 34.84], [2.09, 1.73, 32.48], [5.78, 1.73, 43.63], [4.54, 2.66, 41.51], [5.78, 1.73, 39.28], [4.54, 2.66, 37.06], [5.78, 1.72, 34.79], [4.51, 2.67, 32.7], [0.8, 2.66, 43.63], [7.03, 3.58, 41.51], [0.8, 2.66, 39.28], [7.03, 3.57, 37.06], [0.8, 2.68, 34.79], [6.99, 3.6, 32.66], [5.78, 7.3, 43.63], [4.54, 8.22, 41.51], [5.78, 7.29, 39.28], [4.54, 8.23, 37.05], [5.78, 7.28, 34.85], [4.55, 8.2, 32.56], [0.8, 8.22, 43.63], [7.03, 0.8, 41.51], [0.8, 8.22, 39.28], [7.03, 0.81, 37.06], [0.83, 8.24, 34.8], [7.09, 0.75, 32.76]], "relaxed_positions_A": [[5.2, 1.6, 6.78], [2.29, 6.76, 6.77], [7.22, 1.43, 8.42], [0.27, 6.92, 8.42], [3.73, 4.18, 8.45], [3.74, 0.0, 8.05], [2.15, 1.39, 9.57], [5.33, 6.96, 9.57], [1.54, 5.63, 10.47], [5.93, 2.73, 10.46], [3.79, 6.74, 11.78], [3.68, 1.62, 11.78], [7.48, 0.0, 11.94], [7.48, 4.18, 11.83], [6.0, 5.63, 13.31], [1.48, 2.72, 13.31], [5.22, 1.45, 13.95], [2.26, 6.9, 13.95], [0.0, 2.68, 15.41], [0.0, 5.67, 15.41], [3.74, 4.17, 15.41], [3.74, 0.0, 15.41], [2.26, 1.45, 16.88], [5.22, 6.9, 16.88], [1.48, 5.63, 17.52], [6.0, 2.72, 17.52], [3.74, 6.86, 18.98], [3.74, 1.49, 18.98], [0.0, 0.0, 18.98], [0.0, 4.17, 18.98], [6.0, 5.63, 20.45], [1.48, 2.72, 20.45], [5.22, 1.45, 21.09], [2.26, 6.9, 21.09], [0.0, 2.68, 22.55], [0.0, 5.67, 22.55], [3.74, 4.17, 22.55], [3.74, 0.0, 22.55], [2.26, 1.45, 24.02], [5.22, 6.9, 24.02], [1.48, 5.63, 24.66], [6.0, 2.72, 24.66], [3.99, 6.95, 26.33], [3.78, 1.66, 26.1], [0.02, 8.34, 26.05], [0.03, 4.16, 26.12], [6.23, 5.7, 27.65], [1.5, 2.58, 27.42], [5.04, 1.25, 28.32], [2.25, 7.19, 28.33], [6.1, 2.13, 30.42], [0.88, 6.13, 30.26], [3.74, 4.29, 29.01], [3.21, 0.5, 30.18], [1.07, 3.24, 30.67], [5.5, 6.73, 30.71], [3.29, 6.36, 43.65], [2.05, 7.29, 41.53], [3.29, 6.36, 39.3], [2.05, 7.28, 37.09], [3.3, 6.38, 34.84], [2.04, 7.28, 32.67], [3.29, 3.58, 43.65], [2.05, 4.5, 41.53], [3.29, 3.58, 39.3], [2.05, 4.5, 37.06], [3.28, 3.54, 34.84], [2.06, 4.57, 32.64], [5.79, 4.5, 43.65], [4.54, 5.43, 41.53], [5.79, 4.5, 39.3], [4.54, 5.42, 37.07], [5.76, 4.51, 34.86], [4.53, 5.37, 32.67], [0.8, 5.43, 43.65], [7.03, 6.36, 41.53], [0.8, 5.43, 39.3], [7.04, 6.37, 37.08], [0.82, 5.42, 34.86], [7.04, 6.37, 32.71], [3.29, 0.79, 43.65], [2.05, 1.72, 41.53], [3.29, 0.79, 39.3], [2.05, 1.71, 37.07], [3.3, 0.79, 34.87], [2.11, 1.71, 32.54], [5.79, 1.72, 43.65], [4.54, 2.65, 41.53], [5.79, 1.72, 39.3], [4.54, 2.65, 37.09], [5.79, 1.71, 34.81], [4.54, 2.64, 32.68], [0.8, 2.65, 43.65], [7.03, 3.57, 41.53], [0.8, 2.65, 39.3], [7.03, 3.57, 37.07], [0.8, 2.66, 34.83], [7.01, 3.57, 32.68], [5.79, 7.29, 43.65], [4.54, 8.21, 41.53], [5.79, 7.29, 39.3], [4.54, 8.23, 37.07], [5.79, 7.29, 34.88], [4.53, 8.18, 32.65], [0.8, 8.22, 43.65], [7.03, 0.79, 41.53], [0.8, 8.21, 39.3], [7.04, 0.8, 37.07], [0.81, 8.22, 34.82], [7.06, 0.76, 32.72]], "largest_force_eV_per_A": 0.029}, "notes_on_the_results": {"known_limit": "Against measurements of liquid metals on crystals with a gap, this method's works of separation did worse than predicting no change. They are those of ideal, clean faces, and can be many times the measured ones, above all on diamond, SiC and nitrides. ", "warnings": ["The Fermi level has reached r²SCAN's own valence band, whose carriers hold it back, so the barriers are less sure. The edges are read just behind the relaxed atoms.", "A negative barrier's size isn't reliable, since the edges were corrected after the charge had settled, and the k-mesh misses the band's extremum. It means that there is little or no barrier, and that the other is about the gap.", "The joined cell has rearranged, moving an atom of Se in Ag₂BaSnSe₄ by 2.2 Å, and another search could end elsewhere.", "The crystals have begun to react or mix, and the values include that. These atoms have lost at least half of their shortest bonds to their own crystal, and are bonded to the other: 1 Se of Ag₂BaSnSe₄ (from Sn to Mo).", "Alone, the slab of Ag₂BaSnSe₄ has rearranged, moving an atom of Ag by 1.3 Å. Its bare levels are that slab's, and the work is measured against it."]}, "run_times": ["structure search with the learned potential PET-MAD and D3 (110 atoms): 290 s on 16 vCPUs (AMD EPYC).", "r²SCAN+rVV10 potentials and edges of a bulk crystal in our DFT code (8 atoms): 8 s on 16 vCPUs (AMD EPYC).", "HSE06 band edges of a bulk crystal in our DFT code (8 atoms): 16 s on 16 vCPUs (AMD EPYC).", "r²SCAN+rVV10 relaxation of a slab in our DFT code, 3 runs (54 to 110 atoms): 32 to 340 s each on 16 vCPUs (AMD EPYC).", "r²SCAN+rVV10 single point of a slab in our DFT code, 3 runs (54 to 110 atoms): 146 to 358 s each on 16 vCPUs (AMD EPYC, Intel Xeon)."]}